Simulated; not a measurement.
{"formula": "Na3Sr2F7", "space_group": "I4/mmm", "property": "effective masses", "method": {"name": "r²SCAN without spin–orbit coupling or phonons, as the bare bands' conductivity masses, averaged over each edge's carriers at 300 K", "program": "The DFT code and BoltzTraP2 26.3.1", "known_error": "We have no test on bands as narrow as its holes', whose masses depend strongly on the functional, and whose real carriers often hop as small polarons, while in our tests the electrons' masses of 12 semiconductors were 8% off HSE06's."}, "notes": ["A carrier's mass is the harmonic mean over directions.", "The distance to the next band is the least at one k-point, among the states within 0.1 eV of the edge.", "Values are capped at 50 mₑ. A heavier mass is only rough, and the interpolation's noise can make it far too light.", "Coordinates of k are in the reciprocal axes of the conventional cell.", "The remaining notes are on the crystal's structure and ground state.", "The gap of a halide in r²SCAN is typically 25 to 35% too narrow, by our tests."], "values": {"electron_mass_mₑ": 0.75, "electron_masses_by_direction_mₑ": {"in the ab plane": 0.65, "along c": 1.1}, "electron_density_of_states_mass_mₑ": 0.75, "effective_density_of_conduction_states_at_300_K_per_cm3": 1.6e+19, "conduction_bottom_at": "Γ", "distance_to_the_next_conduction_band_eV": 1.16, "hole_mass_mₑ": 13, "hole_masses_by_direction_mₑ": {"in the ab plane": 8.9, "along c": "over 50"}, "hole_density_of_states_mass_mₑ": 21, "effective_density_of_valence_states_at_300_K_per_cm3": 2.5e+21, "valence_top_at": "zone-boundary point k = (0.5, 0.5, 0)", "distance_to_the_next_valence_band_eV": 0.0}, "structure": {"cell": {"a": 4.691, "c": 21.413}, "sites": [["Na", "2a", 0, 0, 0], ["Na", "4e", 0, 0, 0.1848], ["Sr", "4e", 0, 0, 0.3894], ["F", "2b", 0, 0, 0.5], ["F", "4e", 0, 0, 0.282], ["F", "8g", 0, 0.5, 0.1064]], "relaxed_in": "r²SCAN", "starting_structure": "a guess, made by putting other elements into a known structure and scaling its cell"}, "ground_state": {"method": "r²SCAN", "program": "dft", "energy_above_hull_meV_per_atom": 349, "magnetic_order": "none"}, "notes_on_the_results": {"notes": ["Holes, whose edge lies at the zone-boundary point k = (0.5, 0.5, 0): 8.94 mₑ in the ab plane and 640 along c, with a harmonic mean of 13.3. Their density-of-states mass, with all bands and valleys, is 21.4 mₑ. Two bands meet at the edge, to within 5 meV."]}, "run_times": {"this_property": ["r²SCAN single point with band energies (12 atoms, 75 k-points, bands at 30 k-points): 16 s on 4 vCPUs (Intel Xeon).", "r²SCAN single point with band energies, 4 runs (12 atoms, 75 k-points): from 7 s (bands at 83 k-points) to 13 s (bands at 320 k-points) on 16 vCPUs, summing to 40 s.", "BoltzTraP2, band interpolation and Boltzmann transport (12 atoms, 6 bands, 260 irreducible k-points): 4 s on 4 vCPUs (AMD EPYC).", "Together these used 12 vCPU-minutes."]}}